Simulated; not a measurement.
{"formula": "FrAgPuS3", "space_group": "Cmcm", "property": "magnetic ordering temperature, exchange couplings and magnons", "method": {"name": "r²SCAN+rVV10 fit to collinear orders' energies, with a classical Monte Carlo", "program": "The DFT code and UppASD 6.0.2", "known_error": "Our tests had too few crystals with such spins to give its error."}, "notes": ["These values belong to the calculated collinear order, which may well not be the real one, and another order would have others.", "The couplings are from the energies of collinear orders, with the relaxed crystal held. 12 runs were made, in cells of up to 24 atoms. The k-meshes have 32 to 81 points.", "The Curie–Weiss temperature is much rougher than an ordering temperature, and can have the wrong sign where couplings compete.", "With the same couplings, quantum spins S would have mean-field and Curie–Weiss temperatures (S + 1)/S times as large as these classical ones.", "The remaining notes are on the crystal's structure and ground state.", "Nearly all the compounds of Fr from which the hull is built are copies of like elements' compounds, so a missing competing phase is likelier than usual.", "A partly filled 5f shell has several states in r²SCAN, and a calculation can end in one that is up to 0.1 eV per atom above the lowest, with another gap and another ranking of the magnetic orders.", "r²SCAN puts the filled 5f levels of plutonium too high and the empty ones too low, so the real gap may be much wider than r²SCAN's.", "r²SCAN+rVV10 can choose the wrong magnetic order, or give one to a crystal that really has none."], "caution": "Some of these results are doubtful; see the notes after them.", "structure": {"cell": {"a": 4.125, "b": 15.369, "c": 10.494}, "sites": [["Fr", "4c", 0, 0.2586, 0.25], ["Ag", "4c", 0, 0.5446, 0.25], ["Pu", "4a", 0, 0, 0], ["S", "4c", 0, 0.9476, 0.25], ["S", "8f", 0, 0.3868, 0.5371]], "relaxed_in": "r²SCAN+rVV10", "starting_structure": "a guess, made by putting other elements into another crystal's structure, with its cell estimated from like compounds, by learned potentials and a fit to DFT's volumes"}, "values": {"curie_temperature_K": null}, "ground_state": {"method": "r²SCAN+rVV10", "program": "dft", "energy_above_hull_meV_per_atom": 0, "magnetic_order": "ferromagnetic", "kind_of_order_is_decided_in_this_method": false}, "notes_on_the_results": {"notes": ["Because of the f moments of Pu, none of the figures below is given as a value.", "They are fitted to E = −Σ J e·e over pairs of unit vectors, so a positive J favours parallel spins. There are 4 couplings, out to 8.0 Å, which take in those of longer bonds. Of the couplings, 1 is too small to tell from none, and taken as none. The model lacks a coupling between spins two steps apart along a row of neighbours, at 8.2 Å, which no order in a merely doubled cell can show. The fit misses the energies by 0.31 meV per spin, where those energies span 36 meV per spin. The spins are Pu 4.0 μB, by the orders' net moments. Spin–orbit coupling is left out, and the functional describes the f moments of Pu badly, so what follows may be far from the truth.", "The chief couplings in meV, each with the first atom's number of such neighbours: Pu–Pu +8.7 (2 at 4.12 Å), +9.1 (2 at 5.25 Å), +0.6 (4 at 6.67 Å).", "All of one atom's couplings add up to: Pu +38.0 meV.", "In the model this order is stable against every small turn, so no spiral, canting or other order lies lower. But the coupling that the model lacks, two steps along a row, can turn such an order into a spiral, and usually lowers the ordering temperature. So a spiral isn't ruled out for the crystal.", "In a classical Monte Carlo (UppASD) it orders at 64 K, against 147 K in mean field. In one direction its order has next to no stiffness, since its layers or chains are hardly coupled or since couplings cancel, and a lone layer or chain of such spins never quite orders. So the Monte Carlo's figure is only an estimate: the temperature at which the order spreads across the finite sample that was simulated, or across one of its layers. Whether and where the real crystal orders would depend on its anisotropy and on quantum fluctuations, which are left out. The Curie–Weiss temperature is +147 K for these classical spins.", "Magnons, by UppASD's linear spin-wave theory without anisotropy: their band is 36 meV wide, and some spins twist almost freely, at least in one direction, so no stiffness is given for the long waves.", "The remaining notes are on the crystal's structure and ground state.", "The ground state's moments on plutonium are the spins alone, without the orbital moments that spin–orbit coupling brings. The real moments on plutonium, and their order, may be quite different, or they may vanish.", "The magnetic order is undecided, since the lowest states are too close to rank with confidence."]}, "run_times": {"this_property": ["r²SCAN+rVV10 single point, 12 runs (spin-polarised): from 38 s (12 atoms, 81 k-points) to 2.8 min (24 atoms, 32 k-points) on 16 vCPUs (Intel Xeon), summing to 22 min.", "UppASD, classical Heisenberg Monte Carlo temperature scan with the model's ground state and spin waves (2 spins and 8 couplings per cell, supercells of some thousands of spins): 19 s on 16 vCPUs (Intel Xeon).", "Together these used 6.0 vCPU-hours."]}}